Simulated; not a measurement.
{"material": "Fm-3m TaN(100) on R3c LiNbO₃(11-20)", "family": "metals on semiconductors and insulators", "design": {"substrate": "LiNbO3", "film": "TaN Fm-3m", "fit": 1}, "method": "One abrupt interface between two stoichiometric slabs in vacuum, at 0 K, with the film strained to the substrate. Indices are on the axes of each space group's standard setting. Each crystal was relaxed beforehand in r²SCAN+rVV10 in VASP. The learned potential PET-MAD ranked its faces and endings, and with D3 chose the arrangement, and but for magnetic metals and some other magnets set the film's thinning and inner displacements and each slab's far face, which DFT holds as they are. r²SCAN+rVV10 in our DFT code (PAW, 480 eV, dipole correction) relaxed up to 6 Å on each side of the interface, and the same atoms of each slab alone, for up to three pairs of endings. The values are those of the pair with the highest work of separation less the cost of its two cuts, which is the potential's. That pair's bare substrate is then looked up in a table, made once beforehand, of the slabs that this library's calculations relaxed for the same cut of that face. The lowest in the same cell and on the same k-mesh is taken, unless one on another mesh, or in a smaller cell that tiles this one, is clearly lower. Any with more paired anions is passed over. The table's slab is run as it stands, in this cell and on this k-mesh, and here it's 0.10 J/m² lower than the search's own. So the work of separation, the substrate's bare levels and the dipole are that slab's. The bare film is the search's own, and may not be its lowest. The field that carries the joined cell's band edges to the interface is still fitted with the search's own slab. Band edges are those of the unstrained bulk crystals in HSE06, plus any spin–orbit shift, lined up by the atoms' potentials in each slab's middle, and followed to the interface along any field there. The spin–orbit shifts of LiNbO₃ are from r²SCAN in VASP.", "check_against_measurements": {"summary": "The barriers were compared with published measurements on 249 pairs, whatever face was measured and with a pair's two barriers related by its measured gap, and were 0.45 eV off for electrons and 0.53 for holes (root mean square), with the largest misses on wide gaps. Their differences between two substrates under one metal beat predicting none, though for electrons only narrowly without the gaps of over 5 eV, but those between two metals on one substrate didn't: they were 0.44 eV off against 0.38, though 70% of those measured at 0.2 eV or more had the right sign. The works were compared with those of 62 pairs, mostly from liquid drops on ceramics or glass and then raised by 28% (the median by which the solid metals' calculated surface energies exceed their liquids' measured surface tensions), and were 0.76 J/m² too high on average, most of all on nitrides, SiC and diamond, and their differences were worse than predicting none (1.04 against 0.54 J/m²). The dipole is unchecked. Where two metals' barriers were calculated to differ by 0.65 eV or more, the measured difference was typically a third of that, so a ranking of metals is the calculation's, and may not hold in real contacts. The 25 electron barriers that were calculated at 0.6 eV or less, with 1.5 eV or more for holes, were 0.5 eV too low on average. About a fifth of the library was added after this comparison: most of its magnets, ordered alloys and semimetals, every crystal of over 24 atoms, and those with Pr, Nd or a noble gas. Eleven electron barriers with those metals, seven of them Cr's, were then 0.77 eV off, or 0.43 without Cr on BN, which was 2.2 eV too low. Three more were stopped unfinished.", "properties": {"electron barrier": {"bar": "missed, with an error in a change of substrate of 0.63 eV, against a bar of 0.40 and 1.31 for predicting no change", "least_change_taken_as_resolved": "0.65 eV"}, "hole barrier": {"bar": "missed, with an error in a change of substrate of 0.80 eV, against a bar of 0.40 and 1.71 for predicting no change", "least_change_taken_as_resolved": "0.8 eV"}}, "failed": {"a barrier's change between two metals on one substrate": "an error of 0.44 eV, against a bar of 0.40 and 0.38 for predicting no change", "work of separation": "an error in a change of 1.04 J/m², against a bar of 0.45 and 0.54 for predicting no change"}}, "known_limit": "Against measurements of liquid metals on crystals with a gap, this method's works of separation did worse than predicting no change. They are those of ideal, clean faces, and can be many times the measured ones, above all on diamond, SiC and nitrides. Our DFT code often warns that a k-mesh, which is shifted off Γ, lacks the crystal's symmetry. For 107 bulk crystals with that warning, the HSE06 gaps were within 0.1 eV of VASP's. Its effect on the slabs is untested.", "warnings": ["Nothing tests how far the two crystals would react in time, or whether this interface could be grown. Other faces, endings or oxygen contents can give very different values."], "caution": "Some of these results are doubtful; see the notes after them.", "substrate": {"formula": "LiNbO3", "space_group": "R3c", "lattice_lengths_A": [5.112, 5.112, 13.817], "face": "(11-20)", "cells_in_the_ending": 1, "outer_planes_before_relaxing": "O₂, O at 0.3 Å, Li₂Nb₂ at 1.0 Å, O₂ at 1.8 Å", "on_the_relaxed_bare_face": "each element's outermost atom lies at a depth of 0.0 Å for O, 0.7 Å for Li and 1.1 Å for Nb", "hse06_gap_eV": 4.98, "r2scan_rvv10_gap_without_spin_orbit_coupling_eV": 4.02, "spin_orbit_coupling_included": true, "bare_ionisation_energy_eV": 8.64, "bare_electron_affinity_eV": 3.65}, "film": {"formula": "TaN", "space_group": "Fm-3m", "lattice_lengths_A": [4.389, 4.389, 4.389], "face": "(100)", "cells_in_the_ending": 1, "outer_planes_before_relaxing": "TaN, TaN at 2.2 Å", "on_the_relaxed_bare_face": "each element's outermost atom lies at a depth of 0.0 Å for N and 0.5 Å for Ta", "note": "The lattice lengths are the unstrained crystal's, and the bare levels the strained film's.", "bare_work_function_eV": 3.38}, "fit": "9 cells of TaN(100) on 2 of LiNbO₃(11-20), with [011] along [1-100], in 81.6 Å² and 268 atoms; the film is strained by −1.1% and −4.9% in the plane and +1.7% along its normal", "values": {"electron_barrier_eV": 0.55, "hole_barrier_eV": 4.44, "work_of_separation_J_per_m2": 1.96, "shortest_distance_across_A": 1.99, "interface_dipole_eV": -0.82}, "standard_errors": {}, "definitions": {"electron_barrier_eV": "The substrate's conduction edge less the Fermi level.", "hole_barrier_eV": "The Fermi level less the substrate's valence edge.", "work_of_separation_J_per_m2": "The energy to part the interface into two relaxed slabs, with the film still strained.", "shortest_distance_across_A": "The shortest distance between an atom of the substrate and one of the film.", "interface_dipole_eV": "How far joining raises the film's levels against the substrate's, from where a common vacuum level puts them."}, "search": ["the learned potential PET-MAD, with D3's dispersion, relaxed 32 placings of 2 pairs of endings, and has a work of separation of 2.04 J/m² for this one, against its own bare slabs", "LiNbO₃ ends, before relaxing and in one cell of its face, in O₂, O at 0.3 Å, Li₂Nb₂ at 1.0 Å, O₂ at 1.8 Å", "TaN ends, before relaxing and in one cell of its face, in TaN, TaN at 2.2 Å"], "other_endings": ["with LiNbO₃ ending in O, O at 0.7 Å, O at 1.0 Å, Li₂Nb₂ at 1.7 Å (the cut goes through a plane of O₃, and leaves it partly filled, with O), the search's own cells rank 0.12 J/m² behind in the same DFT, and that pair was taken no further"], "bonding": "shortest distance across 1.99 Å (Ta–O, the film's atom first); contacts within 1.17 times their covalent radii and 0.7 Å of both atoms' shortest: Ta–O 8.6 per nm² at 1.99–2.24 Å, N–Nb 3.7 per nm² at 1.99–2.37 Å, Ta–Nb 1.2 per nm² at 2.86 Å, Ta–Li 1.2 per nm² at 3.07 Å", "structure": {"cell_A": [[-4.778, 7.455, 0.0], [-6.163, -7.455, 0.0], [0.0, 0.0, 48.0]], "symbols": "O O O Li Li Nb Nb O O O O O O Li Li Nb Nb O O O O O O Li Li Nb Nb O O O O O O Li Li Nb Nb O O O O O O Li Li Nb Nb O O O O O O Li Li Nb Nb O O O O O O Li Li Nb Nb O O O O O O Li Li Nb Nb O O O O O O Li Li Nb Nb O O O O O O Li Li Nb Nb O O O O O O Li Li Nb Nb O O O O O O Li Li Nb Nb O O O O O O Li Li Nb Nb O O O O O O Li Li Nb Nb O O O O O O Li Li Nb Nb O O O O O O Li Li Nb Nb O O O Ta N Ta N Ta N Ta N Ta N Ta N Ta N Ta N Ta N Ta N Ta N Ta N Ta N Ta N Ta N Ta N Ta N Ta N Ta N Ta N Ta N Ta N Ta N Ta N Ta N Ta N Ta N Ta N Ta N Ta N Ta N Ta N Ta N Ta N Ta N Ta N Ta N Ta N Ta N Ta N Ta N Ta N Ta N Ta N Ta N Ta N Ta N Ta N Ta N Ta N Ta N Ta N Ta N Ta N", "substrate_atoms": 160, "positions_from_the_learned_potential_A": [[-6.89, -0.92, 7.39], [-3.0, 2.19, 7.52], [-4.89, 4.11, 7.63], [-8.11, -3.66, 8.16], [-2.64, 0.3, 8.14], [-4.55, 2.32, 8.43], [-4.82, 5.93, 8.31], [-4.74, 0.36, 8.47], [-8.93, -2.02, 9.16], [-7.12, -4.77, 9.37], [-3.76, 2.8, 10.06], [-6.18, -1.84, 10.0], [-2.19, 0.34, 10.19], [-5.6, -0.09, 11.03], [-5.21, 3.83, 10.95], [-8.13, -1.64, 10.79], [-2.07, 2.08, 10.87], [-7.93, -3.35, 11.53], [-6.49, -5.72, 11.8], [-9.52, -0.95, 11.84], [-6.73, -0.99, 12.45], [-3.04, 1.81, 12.53], [-4.49, 4.07, 12.78], [-8.55, -3.73, 13.44], [-2.73, 0.0, 13.44], [-4.92, 2.1, 13.44], [-4.58, 5.83, 13.44], [-4.84, 0.35, 14.11], [-8.84, -1.94, 14.35], [-7.07, -4.7, 14.43], [-3.65, 2.76, 15.01], [-6.11, -1.94, 15.1], [-2.1, 0.35, 15.34], [-5.47, 0.0, 16.0], [-5.12, 3.73, 16.0], [-8.0, -1.62, 16.0], [-2.19, 2.1, 16.0], [-7.92, -3.38, 16.66], [-6.45, -5.66, 16.9], [-9.46, -0.97, 16.99], [-6.73, -0.97, 17.57], [-3.03, 1.79, 17.65], [-4.49, 4.07, 17.89], [-8.55, -3.73, 18.56], [-2.73, 0.0, 18.56], [-4.92, 2.1, 18.56], [-4.58, 5.83, 18.56], [-4.84, 0.35, 19.22], [-8.84, -1.94, 19.46], [-7.07, -4.7, 19.55], [-3.65, 2.76, 20.12], [-6.11, -1.94, 20.21], [-2.1, 0.35, 20.45], [-5.47, 0.0, 21.11], [-5.12, 3.73, 21.11], [-8.0, -1.62, 21.11], [-2.19, 2.1, 21.11], [-7.92, -3.38, 21.78], [-6.44, -5.67, 22.1], [-9.46, -0.92, 22.12], [-6.78, -0.97, 22.75], [-3.03, 1.82, 22.77], [-4.5, 4.1, 23.03], [-8.52, -3.77, 23.69], [-2.82, 0.07, 23.46], [-4.93, 2.13, 23.72], [-4.54, 5.88, 23.58], [-4.81, 0.34, 24.37], [-8.75, -1.86, 24.65], [-6.95, -4.68, 24.8], [-3.55, 2.8, 25.16], [-6.14, -1.73, 25.5], [-2.11, 0.28, 25.28], [-5.28, 0.04, 26.35], [-4.88, 3.8, 26.26], [-8.06, -1.68, 26.35], [-2.15, 1.96, 26.12], [-8.05, -3.51, 26.97], [-6.56, -5.99, 27.0], [-9.74, -1.23, 27.08], [-1.42, -0.92, 7.39], [-8.47, 2.19, 7.52], [-5.58, -3.34, 7.63], [-7.41, 3.79, 8.16], [-8.11, 0.3, 8.14], [-5.24, -5.13, 8.43], [-5.51, -1.53, 8.31], [-10.21, 0.36, 8.47], [-3.46, -2.02, 9.16], [-6.42, 2.68, 9.37], [-4.46, -4.66, 10.06], [-5.49, 5.62, 10.0], [-7.66, 0.34, 10.19], [-0.13, -0.09, 11.03], [-5.9, -3.63, 10.95], [-2.66, -1.64, 10.79], [-7.54, 2.08, 10.87], [-7.24, 4.1, 11.53], [-5.8, 1.73, 11.8], [-4.05, -0.95, 11.84], [-1.26, -0.99, 12.45], [-8.51, 1.81, 12.53], [-5.18, -3.38, 12.78], [-7.86, 3.73, 13.44], [-8.2, 0.0, 13.44], [-5.61, -5.35, 13.44], [-5.27, -1.62, 13.44], [-10.31, 0.35, 14.11], [-3.37, -1.94, 14.35], [-6.38, 2.76, 14.43], [-4.34, -4.7, 15.01], [-5.41, 5.52, 15.1], [-7.57, 0.35, 15.34], [-10.94, 0.0, 16.0], [-5.81, -3.73, 16.0], [-2.53, -1.62, 16.0], [-7.66, 2.1, 16.0], [-7.22, 4.07, 16.66], [-5.76, 1.79, 16.9], [-3.99, -0.97, 16.99], [-1.26, -0.97, 17.57], [-8.5, 1.79, 17.65], [-5.18, -3.38, 17.89], [-7.86, 3.73, 18.56], [-8.2, 0.0, 18.56], [-5.61, -5.35, 18.56], [-5.27, -1.62, 18.56], [-10.31, 0.35, 19.22], [-3.37, -1.94, 19.46], [-6.38, 2.76, 19.55], [-4.34, -4.7, 20.12], [-5.41, 5.52, 20.21], [-7.57, 0.35, 20.45], [-10.94, 0.0, 21.11], [-5.81, -3.73, 21.11], [-2.53, -1.62, 21.11], [-7.66, 2.1, 21.11], [-7.22, 4.07, 21.78], [-5.78, 1.79, 22.08], [-4.0, -1.0, 22.17], [-1.26, -0.95, 22.7], [-8.46, 1.84, 22.83], [-5.24, -3.37, 23.14], [-7.8, 3.58, 23.67], [-8.33, -0.0, 23.51], [-5.54, -5.33, 23.68], [-5.33, -1.57, 23.75], [-10.19, 0.35, 24.32], [-3.42, -2.16, 24.54], [-6.38, 2.73, 24.76], [-4.11, -4.92, 25.51], [-5.32, 5.6, 25.31], [-7.48, 0.27, 26.95], [-10.73, -0.03, 26.07], [-5.71, -4.34, 26.43], [-2.43, -1.6, 25.93], [-7.36, 2.28, 26.61], [-6.78, 4.29, 27.04], [-5.33, 1.94, 26.97], [-3.64, -0.81, 27.09], [-4.38, 4.08, 40.22], [-10.05, -1.31, 40.61], [-10.04, -1.3, 38.28], [-4.37, 4.09, 38.0], [-4.39, 4.08, 35.72], [-10.05, -1.3, 36.03], [-10.07, -1.32, 33.74], [-4.37, 4.07, 33.39], [-4.37, 4.07, 31.1], [-10.08, -1.32, 31.48], [-10.03, -1.3, 29.09], [-4.37, 4.09, 28.82], [-6.97, 2.42, 40.22], [-6.47, 4.49, 40.61], [-6.46, 4.5, 38.28], [-6.96, 2.43, 38.0], [-6.97, 2.43, 35.72], [-6.47, 4.5, 36.03], [-6.44, 4.5, 33.75], [-6.96, 2.44, 33.4], [-6.96, 2.43, 31.16], [-6.44, 4.51, 31.48], [-6.48, 4.51, 29.13], [-6.97, 2.41, 28.92], [-9.55, 0.76, 40.22], [-4.28, -4.62, 40.61], [-4.27, -4.61, 38.28], [-9.54, 0.78, 38.0], [-9.56, 0.77, 35.72], [-4.28, -4.61, 36.03], [-4.28, -4.62, 33.76], [-9.56, 0.75, 33.45], [-9.54, 0.75, 31.22], [-4.3, -4.63, 31.54], [-4.27, -4.63, 29.25], [-9.58, 0.78, 29.03], [-2.79, 1.59, 40.22], [-8.45, -3.79, 40.61], [-8.45, -3.78, 38.28], [-2.78, 1.6, 38.0], [-2.79, 1.6, 35.72], [-8.46, -3.78, 36.03], [-8.46, -3.79, 33.75], [-2.79, 1.61, 33.39], [-2.78, 1.6, 31.17], [-8.47, -3.77, 31.45], [-8.43, -3.85, 29.06], [-2.78, 1.64, 28.07], [-5.37, -0.06, 40.22], [-4.88, 2.01, 40.61], [-4.87, 2.02, 38.28], [-5.36, -0.05, 38.0], [-5.38, -0.06, 35.72], [-4.88, 2.02, 36.03], [-4.87, 2.02, 33.75], [-5.37, -0.05, 33.43], [-5.37, -0.02, 31.19], [-4.87, 2.03, 31.48], [-4.84, 2.0, 28.88], [-5.41, -0.08, 28.97], [-7.96, -1.72, 40.22], [-7.46, 0.35, 40.61], [-7.45, 0.36, 38.28], [-7.95, -1.71, 38.0], [-7.96, -1.71, 35.72], [-7.47, 0.36, 36.03], [-7.46, 0.36, 33.75], [-7.98, -1.71, 33.41], [-7.97, -1.7, 31.18], [-7.45, 0.37, 31.49], [-7.48, 0.34, 29.14], [-7.88, -1.74, 28.94], [-1.2, -0.89, 40.22], [-6.86, -6.28, 40.61], [-6.85, -6.27, 38.28], [-1.19, -0.88, 38.0], [-1.2, -0.89, 35.72], [-6.87, -6.27, 36.03], [-6.87, -6.28, 33.75], [-1.21, -0.88, 33.38], [-1.21, -0.88, 31.09], [-6.85, -6.28, 31.46], [-6.91, -6.22, 28.96], [-1.18, -0.87, 28.8], [-3.78, -2.55, 40.22], [-3.28, -0.48, 40.61], [-3.27, -0.47, 38.28], [-3.77, -2.54, 38.0], [-3.78, -2.54, 35.72], [-3.29, -0.47, 36.03], [-3.28, -0.46, 33.75], [-3.77, -2.54, 33.47], [-3.76, -2.58, 31.27], [-3.3, -0.49, 31.46], [-3.29, -0.38, 29.07], [-3.75, -2.52, 29.1], [-6.37, -4.21, 40.22], [-5.87, -2.13, 40.61], [-5.86, -2.13, 38.28], [-6.36, -4.2, 38.0], [-6.37, -4.2, 35.72], [-5.87, -2.13, 36.03], [-5.88, -2.13, 33.75], [-6.38, -4.21, 33.43], [-6.4, -4.22, 31.2], [-5.87, -2.12, 31.52], [-5.79, -2.13, 29.32], [-6.28, -4.14, 28.96]], "relaxed_positions_A": [[-6.89, -0.92, 7.39], [-3.0, 2.19, 7.52], [-4.89, 4.11, 7.63], [-8.11, -3.66, 8.16], [-2.64, 0.3, 8.14], [-4.55, 2.32, 8.43], [-4.82, 5.93, 8.31], [-4.74, 0.36, 8.47], [-8.93, -2.02, 9.16], [-7.12, -4.77, 9.37], [-3.76, 2.8, 10.06], [-6.18, -1.84, 10.0], [-2.19, 0.34, 10.19], [-5.6, -0.09, 11.03], [-5.21, 3.83, 10.95], [-8.13, -1.64, 10.79], [-2.07, 2.08, 10.87], [-7.93, -3.35, 11.53], [-6.49, -5.72, 11.8], [-9.52, -0.95, 11.84], [-6.73, -0.99, 12.45], [-3.04, 1.81, 12.53], [-4.49, 4.07, 12.78], [-8.55, -3.73, 13.44], [-2.73, 0.0, 13.44], [-4.92, 2.1, 13.44], [-4.58, 5.83, 13.44], [-4.84, 0.35, 14.11], [-8.84, -1.94, 14.35], [-7.07, -4.7, 14.43], [-3.65, 2.76, 15.01], [-6.11, -1.94, 15.1], [-2.1, 0.35, 15.34], [-5.47, 0.0, 16.0], [-5.12, 3.73, 16.0], [-8.0, -1.62, 16.0], [-2.19, 2.1, 16.0], [-7.92, -3.38, 16.66], [-6.45, -5.66, 16.9], [-9.46, -0.97, 16.99], [-6.73, -0.97, 17.57], [-3.03, 1.79, 17.65], [-4.49, 4.07, 17.89], [-8.55, -3.73, 18.56], [-2.73, 0.0, 18.56], [-4.92, 2.1, 18.56], [-4.58, 5.83, 18.56], [-4.84, 0.35, 19.22], [-8.84, -1.94, 19.46], [-7.07, -4.7, 19.55], [-3.65, 2.76, 20.12], [-6.11, -1.94, 20.21], [-2.1, 0.35, 20.45], [-5.47, 0.0, 21.11], [-5.12, 3.73, 21.11], [-8.0, -1.62, 21.11], [-2.19, 2.1, 21.11], [-7.92, -3.38, 21.78], [-6.44, -5.66, 22.06], [-9.46, -0.94, 22.1], [-6.79, -0.97, 22.71], [-3.03, 1.79, 22.73], [-4.47, 4.09, 22.99], [-8.52, -3.74, 23.74], [-2.79, 0.05, 23.49], [-4.96, 2.13, 23.71], [-4.55, 5.84, 23.61], [-4.86, 0.32, 24.35], [-8.84, -1.83, 24.69], [-6.99, -4.69, 24.75], [-3.6, 2.76, 25.13], [-6.24, -1.75, 25.45], [-2.14, 0.27, 25.33], [-5.39, 0.11, 26.37], [-5.03, 3.73, 26.2], [-8.18, -1.61, 26.45], [-2.22, 1.98, 26.21], [-8.13, -3.53, 26.93], [-6.64, -5.98, 27.01], [-9.91, -1.23, 27.07], [-1.42, -0.92, 7.39], [-8.47, 2.19, 7.52], [-5.58, -3.34, 7.63], [-7.41, 3.79, 8.16], [-8.11, 0.3, 8.14], [-5.24, -5.13, 8.43], [-5.51, -1.53, 8.31], [-10.21, 0.36, 8.47], [-3.46, -2.02, 9.16], [-6.42, 2.68, 9.37], [-4.46, -4.66, 10.06], [-5.49, 5.62, 10.0], [-7.66, 0.34, 10.19], [-0.13, -0.09, 11.03], [-5.9, -3.63, 10.95], [-2.66, -1.64, 10.79], [-7.54, 2.08, 10.87], [-7.24, 4.1, 11.53], [-5.8, 1.73, 11.8], [-4.05, -0.95, 11.84], [-1.26, -0.99, 12.45], [-8.51, 1.81, 12.53], [-5.18, -3.38, 12.78], [-7.86, 3.73, 13.44], [-8.2, 0.0, 13.44], [-5.61, -5.35, 13.44], [-5.27, -1.62, 13.44], [-10.31, 0.35, 14.11], [-3.37, -1.94, 14.35], [-6.38, 2.76, 14.43], [-4.34, -4.7, 15.01], [-5.41, 5.52, 15.1], [-7.57, 0.35, 15.34], [-10.94, 0.0, 16.0], [-5.81, -3.73, 16.0], [-2.53, -1.62, 16.0], [-7.66, 2.1, 16.0], [-7.22, 4.07, 16.66], [-5.76, 1.79, 16.9], [-3.99, -0.97, 16.99], [-1.26, -0.97, 17.57], [-8.5, 1.79, 17.65], [-5.18, -3.38, 17.89], [-7.86, 3.73, 18.56], [-8.2, 0.0, 18.56], [-5.61, -5.35, 18.56], [-5.27, -1.62, 18.56], [-10.31, 0.35, 19.22], [-3.37, -1.94, 19.46], [-6.38, 2.76, 19.55], [-4.34, -4.7, 20.12], [-5.41, 5.52, 20.21], [-7.57, 0.35, 20.45], [-10.94, 0.0, 21.11], [-5.81, -3.73, 21.11], [-2.53, -1.62, 21.11], [-7.66, 2.1, 21.11], [-7.22, 4.07, 21.78], [-5.78, 1.8, 22.03], [-4.0, -1.01, 22.13], [-1.25, -0.95, 22.67], [-8.48, 1.83, 22.79], [-5.23, -3.37, 23.12], [-7.84, 3.59, 23.7], [-8.33, -0.01, 23.55], [-5.59, -5.32, 23.69], [-5.39, -1.58, 23.79], [-10.24, 0.35, 24.29], [-3.47, -2.13, 24.55], [-6.35, 2.81, 24.69], [-4.16, -4.92, 25.49], [-5.42, 5.57, 25.27], [-7.54, 0.27, 26.95], [-10.87, 0.0, 26.03], [-5.75, -4.33, 26.42], [-2.51, -1.58, 25.97], [-7.54, 2.31, 26.77], [-6.87, 4.32, 27.07], [-5.47, 1.97, 27.02], [-3.75, -0.78, 27.1], [-4.57, 4.06, 40.36], [-10.23, -1.32, 40.74], [-10.22, -1.31, 38.41], [-4.56, 4.07, 38.14], [-4.57, 4.07, 35.86], [-10.24, -1.31, 36.16], [-10.18, -1.29, 33.84], [-4.52, 4.09, 33.46], [-4.44, 4.1, 31.15], [-10.2, -1.25, 31.56], [-10.14, -1.31, 29.11], [-4.5, 4.1, 28.8], [-7.15, 2.41, 40.36], [-6.66, 4.48, 40.74], [-6.65, 4.49, 38.41], [-7.14, 2.42, 38.14], [-7.16, 2.41, 35.86], [-6.66, 4.49, 36.16], [-6.58, 4.52, 33.87], [-7.08, 2.44, 33.53], [-7.21, 2.47, 31.22], [-6.55, 4.51, 31.54], [-6.59, 4.55, 29.2], [-6.97, 2.45, 29.07], [-9.74, 0.75, 40.36], [-4.46, -4.63, 40.74], [-4.45, -4.63, 38.41], [-9.73, 0.76, 38.14], [-9.74, 0.76, 35.86], [-4.47, -4.63, 36.16], [-4.42, -4.62, 33.91], [-9.7, 0.77, 33.56], [-9.62, 0.82, 31.23], [-4.51, -4.63, 31.82], [-4.33, -4.65, 29.11], [-9.76, 0.77, 29.09], [-2.97, 1.58, 40.36], [-8.64, -3.81, 40.74], [-8.63, -3.8, 38.41], [-2.97, 1.59, 38.14], [-2.98, 1.58, 35.86], [-8.65, -3.8, 36.16], [-8.61, -3.78, 33.87], [-2.92, 1.6, 33.44], [-2.9, 1.66, 31.16], [-8.58, -3.78, 31.73], [-8.55, -3.82, 28.98], [-2.92, 1.63, 28.04], [-5.56, -0.08, 40.36], [-5.06, 1.99, 40.74], [-5.05, 2.0, 38.41], [-5.55, -0.07, 38.14], [-5.56, -0.07, 35.86], [-5.07, 2.0, 36.16], [-4.99, 2.02, 33.86], [-5.48, -0.04, 33.53], [-5.54, -0.01, 31.24], [-5.02, 2.03, 31.47], [-4.9, 2.02, 28.93], [-5.5, -0.06, 29.09], [-8.14, -1.74, 40.36], [-7.65, 0.34, 40.74], [-7.64, 0.34, 38.41], [-8.14, -1.72, 38.14], [-8.15, -1.73, 35.86], [-7.65, 0.34, 36.16], [-7.59, 0.34, 33.86], [-8.1, -1.72, 33.43], [-8.12, -1.75, 31.17], [-7.59, 0.34, 31.62], [-7.61, 0.37, 29.19], [-7.98, -1.73, 28.79], [-1.38, -0.91, 40.36], [-7.05, -6.29, 40.74], [-7.04, -6.28, 38.41], [-1.37, -0.9, 38.14], [-1.39, -0.9, 35.86], [-7.05, -6.28, 36.16], [-7.03, -6.29, 33.86], [-1.33, -0.89, 33.43], [-1.34, -0.89, 31.11], [-6.98, -6.29, 31.5], [-7.04, -6.2, 28.97], [-1.28, -0.85, 28.79], [-3.97, -2.56, 40.36], [-3.47, -0.49, 40.74], [-3.46, -0.48, 38.41], [-3.96, -2.55, 38.14], [-3.97, -2.56, 35.86], [-3.48, -0.48, 36.16], [-3.4, -0.45, 33.87], [-3.92, -2.53, 33.58], [-3.9, -2.68, 31.29], [-3.43, -0.48, 31.45], [-3.37, -0.33, 29.08], [-3.88, -2.47, 29.18], [-6.55, -4.22, 40.36], [-6.06, -2.15, 40.74], [-6.05, -2.14, 38.41], [-6.54, -4.21, 38.14], [-6.56, -4.21, 35.86], [-6.06, -2.14, 36.16], [-6.04, -2.1, 33.88], [-6.51, -4.2, 33.57], [-6.54, -4.17, 31.21], [-5.98, -2.1, 31.58], [-5.97, -2.15, 29.37], [-6.38, -4.17, 28.96]], "largest_force_eV_per_A": 0.09}, "notes_on_the_results": {"warnings": ["The joined cell has rearranged, moving an atom of O in LiNbO₃ by 1.4 Å and an atom of N in TaN by 1.2 Å, and another search could end elsewhere.", "Alone, the slab of LiNbO₃ has rearranged, moving an atom of O by 2.1 Å. Its bare levels are that slab's, and the work is measured against it.", "The method joins the film to the table's slab again only where under 0.5 J/m² of work is left, so this joined cell is the search's own, and may not be the lowest. A lower one would have a higher work, and could have another line-up and dipole.", "The comparison with measurements had each search's own bare slabs and joined cell, so it doesn't test a work that is found this way.", "The comparison with measurements had no search of the whole zone, and took every spin–orbit shift from r²SCAN, so it doesn't test how the edges of LiNbO₃ are found here."]}, "run_times": ["structure search with the learned potential PET-MAD and D3 (268 atoms): 692 s on 16 vCPUs (AMD EPYC).", "r²SCAN+rVV10 potentials and edges of a bulk crystal in our DFT code (10 atoms): 6 s on 16 vCPUs (AMD EPYC).", "HSE06 band edges of a bulk crystal in our DFT code (10 atoms): 9 s on 16 vCPUs (AMD EPYC).", "r²SCAN+rVV10 relaxation of a slab in our DFT code, 8 runs (108 to 268 atoms): 77 to 2,067 s each on 16 vCPUs (AMD EPYC).", "r²SCAN+rVV10 single point of a slab in our DFT code, 2 runs (268 atoms): 287 to 367 s each on 60 vCPUs (AMD EPYC).", "r²SCAN+rVV10 single point of a slab in our DFT code, 3 runs (108 to 160 atoms): 115 to 175 s each on 16 vCPUs (AMD EPYC, Intel Xeon).", "r²SCAN+rVV10 single point of the table's slab in our DFT code (160 atoms): 240 s on 16 vCPUs (AMD EPYC).", "HSE06 band edges of LiNbO₃, at listed points and over the zone, in our DFT code (10 atoms): 19 s on 16 vCPUs (AMD EPYC)."]}